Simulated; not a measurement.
{"material": "I-42d MgGeP₂(100) on Cmcm Ta₃N₅(110)", "family": "junctions of semiconductors and insulators", "design": {"substrate": "Ta3N5", "film": "MgGeP2", "fit": 1}, "method": "One abrupt interface between two stoichiometric slabs in vacuum, at 0 K, with the film strained to the substrate. Indices are on the axes of each space group's standard setting. Each crystal was relaxed beforehand in r²SCAN+rVV10 in VASP. The learned potential PET-MAD ranked its faces and endings, and with D3 chose the arrangement, and but for magnetic metals and some other magnets set the film's thinning and inner displacements and each slab's far face, which DFT holds as they are. r²SCAN+rVV10 in our DFT code (PAW, 480 eV, dipole correction) relaxed up to 6 Å on each side of the interface, and the same atoms of each slab alone, for up to three pairs of endings. The values are those of the pair with the highest work of separation less the cost of its two cuts, which is the potential's less what the bare slabs gain in DFT. Band edges are those of the unstrained bulk crystals in HSE06, plus any spin–orbit shift from r²SCAN in VASP, lined up by the atoms' potentials in each slab's middle, and followed to the interface along any field there.", "check_against_measurements": {"summary": "The valence offsets were compared with published measurements on 103 pairs, whatever face was measured, and the conduction offsets on 40, many of them derived from measured gaps. They were 0.91 and 0.93 eV off (root mean square). Half of the valence offsets were within 0.38 eV, but 19 missed by over 1 eV, and the worst by 3.9 eV. Sorted afterwards, those with a face that is said to be made neutral by a partly filled plane, or with a warning of a field, did no better than predicting no change, and those with a gap of over 6 eV were about 1.2 eV off. The work and the dipole are unchecked. About a fifth of the library was added after this comparison: most of its magnets, ordered alloys and semimetals, every crystal of over 24 atoms, and those with Pr, Nd or a noble gas.", "properties": {"valence offset": {"bar": "missed, with a mean error in a change of 0.92 eV, against a bar of 0.35 and 1.76 for predicting no change", "least_change_taken_as_resolved": "0.95 eV"}, "conduction offset": {"bar": "missed, with a mean error in a change of 0.70 eV, against a bar of 0.35 and 1.42 for predicting no change", "least_change_taken_as_resolved": "0.95 eV"}}}, "warnings": ["Nothing tests how far the two crystals would react in time, or whether this interface could be grown. Other faces, endings or oxygen contents can give very different values."], "caution": "Some of these results are doubtful; see the notes after them.", "substrate": {"formula": "Ta3N5", "space_group": "Cmcm", "lattice_lengths_A": [3.874, 10.24, 10.272], "face": "(110)", "cells_in_the_ending": 1, "outer_planes_before_relaxing": "N₃, Ta₃ at 0.6 Å, N₂ at 0.9 Å, N₂ at 1.3 Å", "on_the_relaxed_bare_face": "each element's outermost atom lies at a depth of 0.0 Å for N and 0.5 Å for Ta", "hse06_gap_eV": 2.24, "r2scan_rvv10_gap_without_spin_orbit_coupling_eV": 1.58, "spin_orbit_coupling_included": true, "bare_ionisation_energy_eV": 6.24, "bare_electron_affinity_eV": 4.01}, "film": {"formula": "MgGeP2", "space_group": "I-42d", "lattice_lengths_A": [5.746, 5.746, 10.588], "face": "(100)", "cells_in_the_ending": 1, "outer_planes_before_relaxing": "P₂, Mg₂Ge₂ at 1.6 Å, P₃ at 3.0 Å (the cut goes through a plane of P₃, and leaves it partly filled, with P₂)", "on_the_relaxed_bare_face": "each element's outermost atom lies at a depth of 0.0 Å for P, 1.4 Å for Ge and 1.7 Å for Mg", "note": "The lattice lengths are the unstrained crystal's, and the bare levels the strained film's.", "hse06_gap_eV": 2.09, "r2scan_rvv10_gap_without_spin_orbit_coupling_eV": 1.67, "spin_orbit_coupling_included": true, "bare_ionisation_energy_eV": 5.96, "bare_electron_affinity_eV": 3.88}, "fit": "1 cell of MgGeP₂(100) on 1 of Ta₃N₅(110), with [010] along [1-10], in 56.2 Å² and 168 atoms; the film is strained by −3.0% and −4.7% in the plane and +3.8% along its normal", "values": {"valence_offset_eV": 0.86, "conduction_offset_eV": 0.71, "work_of_separation_J_per_m2": 1.11, "shortest_distance_across_A": 1.75, "interface_dipole_eV": 0.58, "alignment": "staggered (type II), with the lower conduction edge in Ta₃N₅ and the higher valence edge in MgGeP₂"}, "standard_errors": {"work_of_separation_J_per_m2": 0.12, "valence_offset_eV": 0.09, "conduction_offset_eV": 0.09, "interface_dipole_eV": 0.04, "shortest_distance_across_A": 0.02}, "definitions": {"valence_offset_eV": "The film's valence edge less the substrate's.", "conduction_offset_eV": "The film's conduction edge less the substrate's.", "work_of_separation_J_per_m2": "The energy to part the interface into two relaxed slabs, with the film still strained.", "shortest_distance_across_A": "The shortest distance between an atom of the substrate and one of the film.", "interface_dipole_eV": "How far joining raises the film's levels against the substrate's, from where a common vacuum level puts them.", "standard_errors": "Rough allowances for tied endings, a field in a slab, charge in r²SCAN's bands or a semimetal's gap on the k-mesh. They aren't statistical, and leave out the method's own error."}, "search": ["the learned potential PET-MAD, with D3's dispersion, relaxed 32 placings of 2 pairs of endings, and has a work of separation of 1.18 J/m² for this one", "Ta₃N₅ ends, before relaxing and in one cell of its face, in N₃, Ta₃ at 0.6 Å, N₂ at 0.9 Å, N₂ at 1.3 Å", "MgGeP₂ ends, before relaxing and in one cell of its face, in P₂, Mg₂Ge₂ at 1.6 Å, P₃ at 3.0 Å (the cut goes through a plane of P₃, and leaves it partly filled, with P₂)"], "other_endings": ["in the same DFT with MgGeP₂ ending in P₂, Mg₂Ge₂ at 1.4 Å, P₃ at 2.8 Å (the cut goes through a plane of P₄, and leaves it partly filled, with P₂), which ranks 0.10 J/m² behind: valence offset +1.04 eV, conduction offset +0.89 eV, dipole +0.50 eV and work of separation 0.86 J/m², with a bare ionisation energy of 5.70 eV for MgGeP₂ and P–N nearest across (its joined cell's furthest atom, of P, moved 0.50 Å)", "another pair of endings ties with the first, in this ranking or in the potential's alone, so its values could have come first"], "bonding": "shortest distance across 1.75 Å (P–N, the film's atom first); contacts within 1.17 times their covalent radii and 0.7 Å of both atoms' shortest: P–N 1.8 per nm² at 1.75 Å, Mg–N 3.6 per nm² at 2.10–2.21 Å, P–Ta 1.8 per nm² at 2.60 Å, Ge–Ta 1.8 per nm² at 2.69 Å", "structure": {"cell_A": [[5.474, 0.0, 0.0], [0.0, 10.272, 0.0], [0.0, 0.0, 60.48]], "symbols": "N N N Ta Ta Ta N N N N Ta Ta Ta N N N N N N Ta Ta Ta N N N N Ta Ta Ta N N N N N N Ta Ta Ta N N N N Ta Ta Ta N N N N N N Ta Ta Ta N N N N Ta Ta Ta N N N N N N Ta Ta Ta N N N N Ta Ta Ta N N N N N N Ta Ta Ta N N N N Ta Ta Ta N N N N N N Ta Ta Ta N N N N Ta Ta Ta N N N P P Mg Mg Ge Ge P P P P Mg Mg Ge Ge P P P P Mg Mg Ge Ge P P P P Mg Mg Ge Ge P P P P Mg Mg Ge Ge P P P P Mg Mg Ge Ge P P P P Mg Mg Ge Ge P P", "substrate_atoms": 112, "positions_from_the_learned_potential_A": [[0.02, 9.51, 7.38], [0.02, 5.9, 7.38], [0.72, 2.57, 7.68], [0.86, 7.7, 7.92], [1.36, 4.5, 8.1], [1.37, 0.64, 8.1], [2.43, 9.01, 8.22], [2.42, 6.4, 8.22], [3.3, 1.21, 8.58], [3.3, 3.93, 8.58], [4.07, 5.76, 8.86], [4.07, 9.65, 8.86], [4.64, 2.57, 9.14], [5.16, 7.7, 9.41], [0.37, 0.75, 9.67], [0.37, 4.38, 9.67], [3.91, 9.51, 10.97], [3.91, 5.9, 10.97], [4.57, 2.57, 11.23], [4.96, 7.7, 11.43], [0.09, 4.53, 11.66], [0.09, 0.61, 11.66], [0.92, 9.05, 12.02], [0.92, 6.36, 12.02], [1.83, 1.22, 12.28], [1.83, 3.91, 12.28], [2.66, 5.75, 12.6], [2.66, 9.66, 12.6], [3.27, 2.57, 12.83], [3.65, 7.7, 12.97], [4.33, 0.76, 13.23], [4.33, 4.38, 13.23], [2.53, 9.52, 14.62], [2.53, 5.89, 14.62], [3.21, 2.57, 14.88], [3.6, 7.7, 15.02], [4.2, 4.52, 15.25], [4.2, 0.62, 15.25], [5.03, 9.05, 15.56], [5.03, 6.36, 15.56], [0.46, 1.22, 15.91], [0.46, 3.91, 15.91], [1.29, 5.75, 16.22], [1.29, 9.66, 16.22], [1.89, 2.57, 16.45], [2.28, 7.7, 16.59], [2.96, 0.76, 16.85], [2.96, 4.38, 16.85], [1.16, 9.52, 18.24], [1.16, 5.89, 18.24], [1.84, 2.57, 18.5], [2.23, 7.7, 18.65], [2.83, 4.52, 18.87], [2.83, 0.62, 18.87], [3.66, 9.05, 19.19], [3.66, 6.36, 19.19], [4.56, 1.22, 19.53], [4.56, 3.91, 19.53], [5.39, 5.75, 19.84], [5.39, 9.66, 19.84], [0.52, 2.57, 20.07], [0.91, 7.7, 20.22], [1.59, 0.76, 20.48], [1.59, 4.38, 20.48], [5.26, 9.52, 21.86], [5.26, 5.89, 21.86], [0.47, 2.57, 22.12], [0.86, 7.7, 22.27], [1.46, 4.52, 22.5], [1.46, 0.62, 22.5], [2.29, 9.05, 22.81], [2.29, 6.36, 22.81], [3.19, 1.22, 23.15], [3.19, 3.91, 23.15], [4.02, 5.75, 23.47], [4.02, 9.66, 23.47], [4.63, 2.57, 23.7], [5.01, 7.7, 23.84], [0.22, 0.76, 24.1], [0.22, 4.38, 24.1], [3.89, 9.52, 25.49], [3.89, 5.89, 25.49], [4.58, 2.57, 25.75], [4.96, 7.7, 25.89], [0.09, 4.52, 26.12], [0.09, 0.62, 26.12], [0.93, 9.05, 26.4], [0.91, 6.36, 26.45], [1.82, 1.23, 26.76], [1.82, 3.91, 26.76], [2.65, 5.75, 27.08], [2.66, 9.68, 27.01], [3.28, 2.58, 27.3], [3.63, 7.69, 27.46], [4.32, 0.78, 27.72], [4.31, 4.37, 27.75], [2.5, 9.52, 29.04], [2.48, 5.9, 29.13], [3.18, 2.54, 29.38], [3.57, 7.68, 29.5], [4.17, 4.53, 29.8], [4.22, 0.62, 29.77], [5.08, 9.03, 29.72], [4.96, 6.35, 30.14], [0.42, 1.21, 30.44], [0.44, 3.9, 30.38], [1.32, 5.74, 30.74], [1.31, 9.54, 30.48], [1.88, 2.58, 30.86], [2.04, 7.77, 31.08], [2.88, 0.7, 31.4], [2.88, 4.37, 31.41], [3.86, 7.81, 53.1], [5.28, 9.41, 52.9], [4.35, 6.26, 51.24], [1.93, 8.52, 51.61], [4.79, 0.42, 51.12], [2.41, 2.72, 51.33], [0.52, 2.1, 50.18], [3.08, 4.5, 49.96], [3.28, 9.68, 49.75], [0.61, 7.17, 49.7], [1.78, 0.8, 48.35], [4.61, 3.24, 48.39], [1.88, 5.76, 48.39], [4.61, 8.38, 48.37], [3.26, 7.07, 47.07], [0.39, 9.63, 46.88], [0.66, 4.5, 46.88], [3.26, 1.93, 46.68], [4.63, 5.81, 45.39], [1.89, 8.33, 45.39], [4.63, 0.63, 45.39], [1.89, 3.23, 45.39], [0.52, 1.93, 44.09], [3.12, 4.5, 43.9], [3.4, 9.64, 43.9], [0.52, 7.07, 43.7], [1.89, 0.68, 42.41], [4.63, 3.19, 42.4], [1.89, 5.76, 42.41], [4.63, 8.37, 42.41], [3.26, 7.07, 41.11], [0.39, 9.63, 40.92], [0.66, 4.5, 40.91], [3.26, 1.93, 40.72], [4.63, 5.81, 39.43], [1.89, 8.33, 39.42], [4.63, 0.63, 39.43], [1.89, 3.23, 39.42], [0.52, 1.93, 38.13], [3.12, 4.5, 37.93], [3.4, 9.64, 37.93], [0.52, 7.01, 37.76], [2.02, 0.79, 36.45], [4.77, 3.46, 36.49], [1.94, 5.8, 36.45], [4.68, 8.32, 36.42], [3.37, 6.91, 35.09], [0.6, 9.54, 35.05], [0.8, 4.55, 34.69], [3.28, 2.35, 34.84], [3.56, 4.83, 33.35], [1.98, 8.09, 33.31], [4.92, 0.96, 34.0], [1.37, 2.55, 33.53], [3.82, 9.96, 32.47], [0.38, 6.02, 33.17]], "relaxed_positions_A": [[0.02, 9.51, 7.38], [0.02, 5.9, 7.38], [0.72, 2.57, 7.68], [0.86, 7.7, 7.92], [1.36, 4.5, 8.1], [1.37, 0.64, 8.1], [2.43, 9.01, 8.22], [2.42, 6.4, 8.22], [3.3, 1.21, 8.58], [3.3, 3.93, 8.58], [4.07, 5.76, 8.86], [4.07, 9.65, 8.86], [4.64, 2.57, 9.14], [5.16, 7.7, 9.41], [0.37, 0.75, 9.67], [0.37, 4.38, 9.67], [3.91, 9.51, 10.97], [3.91, 5.9, 10.97], [4.57, 2.57, 11.23], [4.96, 7.7, 11.43], [0.09, 4.53, 11.66], [0.09, 0.61, 11.66], [0.92, 9.05, 12.02], [0.92, 6.36, 12.02], [1.83, 1.22, 12.28], [1.83, 3.91, 12.28], [2.66, 5.75, 12.6], [2.66, 9.66, 12.6], [3.27, 2.57, 12.83], [3.65, 7.7, 12.97], [4.33, 0.76, 13.23], [4.33, 4.38, 13.23], [2.53, 9.52, 14.62], [2.53, 5.89, 14.62], [3.21, 2.57, 14.88], [3.6, 7.7, 15.02], [4.2, 4.52, 15.25], [4.2, 0.62, 15.25], [5.03, 9.05, 15.56], [5.03, 6.36, 15.56], [0.46, 1.22, 15.91], [0.46, 3.91, 15.91], [1.29, 5.75, 16.22], [1.29, 9.66, 16.22], [1.89, 2.57, 16.45], [2.28, 7.7, 16.59], [2.96, 0.76, 16.85], [2.96, 4.38, 16.85], [1.16, 9.52, 18.24], [1.16, 5.89, 18.24], [1.84, 2.57, 18.5], [2.23, 7.7, 18.65], [2.83, 4.52, 18.87], [2.83, 0.62, 18.87], [3.66, 9.05, 19.19], [3.66, 6.36, 19.19], [4.56, 1.22, 19.53], [4.56, 3.91, 19.53], [5.39, 5.75, 19.84], [5.39, 9.66, 19.84], [0.52, 2.57, 20.07], [0.91, 7.7, 20.22], [1.59, 0.76, 20.48], [1.59, 4.38, 20.48], [5.26, 9.52, 21.86], [5.26, 5.89, 21.86], [0.47, 2.57, 22.12], [0.86, 7.7, 22.27], [1.46, 4.52, 22.5], [1.46, 0.62, 22.5], [2.29, 9.05, 22.81], [2.29, 6.36, 22.81], [3.19, 1.22, 23.15], [3.19, 3.91, 23.15], [4.02, 5.75, 23.47], [4.02, 9.66, 23.47], [4.63, 2.57, 23.7], [5.01, 7.7, 23.84], [0.22, 0.76, 24.1], [0.22, 4.38, 24.1], [3.89, 9.52, 25.49], [3.89, 5.89, 25.49], [4.58, 2.57, 25.75], [4.96, 7.7, 25.89], [0.09, 4.52, 26.12], [0.09, 0.62, 26.12], [0.92, 9.05, 26.41], [0.92, 6.36, 26.44], [1.82, 1.23, 26.76], [1.81, 3.91, 26.77], [2.66, 5.75, 27.09], [2.65, 9.67, 27.04], [3.28, 2.58, 27.31], [3.6, 7.69, 27.45], [4.31, 0.77, 27.71], [4.31, 4.38, 27.73], [2.54, 9.54, 29.06], [2.5, 5.89, 29.13], [3.23, 2.54, 29.38], [3.57, 7.67, 29.51], [4.16, 4.54, 29.81], [4.19, 0.63, 29.77], [5.11, 9.01, 29.64], [4.98, 6.36, 30.15], [0.46, 1.21, 30.35], [0.45, 3.91, 30.39], [1.31, 5.72, 30.76], [1.26, 9.54, 30.46], [1.88, 2.56, 30.86], [2.11, 7.78, 31.07], [2.88, 0.72, 31.42], [2.91, 4.39, 31.4], [3.97, 7.8, 53.08], [5.39, 9.4, 52.88], [4.46, 6.25, 51.22], [2.04, 8.51, 51.59], [4.91, 0.41, 51.1], [2.52, 2.71, 51.31], [0.64, 2.1, 50.16], [3.2, 4.49, 49.94], [3.4, 9.68, 49.72], [0.73, 7.16, 49.68], [1.89, 0.79, 48.33], [4.73, 3.23, 48.37], [2.0, 5.75, 48.37], [4.72, 8.37, 48.35], [3.37, 7.06, 47.05], [0.5, 9.63, 46.86], [0.78, 4.49, 46.86], [3.37, 1.92, 46.66], [4.74, 5.81, 45.37], [2.01, 8.32, 45.36], [4.74, 0.62, 45.37], [2.0, 3.22, 45.37], [0.63, 1.92, 44.07], [3.24, 4.49, 43.88], [3.51, 9.63, 43.87], [0.64, 7.06, 43.68], [2.0, 0.67, 42.39], [4.74, 3.18, 42.38], [2.01, 5.76, 42.39], [4.74, 8.36, 42.38], [3.37, 7.06, 41.09], [0.5, 9.63, 40.89], [0.78, 4.49, 40.89], [3.37, 1.92, 40.7], [4.74, 5.81, 39.4], [2.01, 8.32, 39.4], [4.74, 0.62, 39.41], [2.0, 3.22, 39.4], [0.63, 1.92, 38.11], [3.24, 4.49, 37.91], [3.51, 9.63, 37.91], [0.62, 7.02, 37.74], [2.13, 0.77, 36.43], [4.88, 3.45, 36.46], [2.05, 5.8, 36.45], [4.79, 8.32, 36.4], [3.48, 6.9, 35.08], [0.71, 9.54, 35.0], [0.91, 4.57, 34.7], [3.38, 2.33, 34.83], [3.59, 4.82, 33.33], [2.12, 8.07, 33.26], [5.02, 0.96, 33.97], [1.45, 2.55, 33.52], [3.93, 9.99, 32.4], [0.42, 6.04, 33.18]], "largest_force_eV_per_A": 0.058}, "notes_on_the_results": {"known_limit": "Our DFT code often warns that a k-mesh, which is shifted off Γ, lacks the crystal's symmetry. For 107 bulk crystals with that warning, the HSE06 gaps were within 0.1 eV of VASP's. Its effect on the slabs is untested. ", "warnings": ["Alone, the slab of MgGeP₂ has states deep in its gap, as a face that isn't fully reconstructed does. Its bare levels, the dipole and the work may therefore be far from a real surface's, and so may the line-up where the crystals hardly bond.", "The joined cell has rearranged, moving an atom of P in MgGeP₂ by 1.8 Å, and another search could end elsewhere.", "Alone, the slab of MgGeP₂ has rearranged, moving an atom of P by 1.8 Å. Its bare levels are that slab's, and the work is measured against it."]}, "run_times": ["structure search with the learned potential PET-MAD and D3 (168 atoms): 356 s on 16 vCPUs (AMD EPYC).", "r²SCAN+rVV10 potentials and edges of a bulk crystal in our DFT code, 2 runs (8 to 16 atoms): 5 to 6 s each on 16 vCPUs (AMD EPYC).", "HSE06 band edges of a bulk crystal in our DFT code, 2 runs (8 to 16 atoms): 10 to 13 s each on 16 vCPUs (AMD EPYC).", "r²SCAN+rVV10 relaxation of a slab in our DFT code, 5 runs (56 to 168 atoms): 51 to 1,140 s each on 16 vCPUs (AMD EPYC, Intel Xeon).", "r²SCAN+rVV10 single point of a slab in our DFT code, 5 runs (56 to 168 atoms): 27 to 265 s each on 16 vCPUs (AMD EPYC, Intel Xeon)."]}